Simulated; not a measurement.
{"film": "amorphous Ga–Sn oxide (Ga:Sn = 1:1)", "defect": "an oxygen vacancy", "series": "Oxygen vacancies in amorphous Ga–Sn oxide (Ga:Sn = 1:1), from site to site", "method": "Plane-wave PAW DFT in our DFT code, at the one k-point (¼, ¼, ¼) and at the film's own fixed lattice. r²SCAN found the structures, with the middle of a smooth cutoff at 330 eV in the searches and then at 540 eV. HSE06, DD-PBE0 and HISS are single points at those structures, at 510 eV. DD-PBE0 has 1/ε∞ = 0.279 of exact exchange, by the film's calculated ε∞, and HISS is a double range-separated hybrid. An even number of electrons was relaxed without spin, and then tested for a lower magnetic state in r²SCAN, but in the hybrids only at saddles with a narrow gap. \"HSE06, relaxed\" is no single point, but has each structure converged again in HSE06. At each charge DFT relaxed starting structures about the site, and for a full shell that stayed there a learned potential proposed more. The lowest form at the site was taken, which needn't be the lowest in the cell. Where hops were searched, it then settled, step by step, into any lower minimum that it reaches with its electrons kept, either over less than 0.2 eV or, if that minimum is no hop away, by a way no higher than its lowest hop. Values are for the settled form unless they say otherwise. A vacancy lies at that O site of the perfect film which is left over when all O are matched to those by the least movement, so it can move while trapped electrons stay on some of the same metals. An ionised one often settles at another site, and its main level then includes that move. Annealing, which wasn't done, would let an ionised one find lower sites and the glass close up further about it, and so raise its levels. Where no other start held two electrons, some moved metals or an O by 1 to 3 Å to make room for them, and how fast such a form arises is unknown. A hop moves an O or H by over 1.5 Å to another site, or changes what an H is bonded to. It keeps any trapped electrons at every minimum and saddle on its way, and in r²SCAN has a barrier back of at least 0.15 eV. Its barrier is r²SCAN's highest saddle over the start, with no zero-point energy or correction for images. Where it has several, those within 0.1 eV of that one were tested too, and some lower ones, as where its prefactor is large. Its rate adds the waiting time over any of them that lengthens the wait by a quarter or more in some method. An untested one may still be the slowest. A rate is along that one way, and counts no time in any minimum but the start. A hop's end may fall further. A single hop may be undone, so these aren't the activation energies of diffusion. Climbing-image nudged elastic bands (NEBs) ran towards the likeliest neighbouring minima. A saddle was sought at each hump, and any that converged was relaxed down both sides, until saddles, or NEBs with no hump, joined the two ends, or a few rounds had run. The lowest hops found are given, with each sort of end in turn. Rates are from harmonic transition-state theory with quantum modes and no thermal expansion, times Skodje and Truhlar's tunnelling factor for a parabolic barrier. A prefactor is one saddle's rate divided by exp(−barrier/kT), so it includes the zero-point energy, which the barrier leaves out. Every method's rate has r²SCAN's prefactor, in which any other mode within 15 cm⁻¹ of zero counts as 15. The modes are the whole cell's, at the lower cutoff. Structures and charges are r²SCAN's. A metal counts as bonded to O and to H within 2.35 and 2.2 Å for Ga and 2.6 and 2.35 Å for Sn. A bond to O is broken or made if it passes that by 0.15 Å on both sides. Coordinates are in Å from the O, the vacant site, the H or the middle of two H.", "film's_making": "The film is modelled by 6 cubic and periodic cells of 154 atoms, with no surface and no hydrogen of their own. They're fully oxidised (Ga at +3, Sn at +4), so no cation dopes them, and they have no carriers. A learned potential cooled each from a melt, at 30 K/ps from 1,900 to 700 K, at no pressure. Its cations began mixed at random, and cells so small can't show whether they would separate. r²SCAN relaxed the cells to zero pressure, though a cube keeps a shear stress, mostly of 1 to 2 GPa, and aged them: it put a vacancy (neutral, and +2) or a proton at each O, or a hydride beside each metal atom, relaxed, undid that and relaxed again, and kept forms that were over 0.04 eV lower with no O–O or metal–metal bond. A wider search can still find lower ones. A sputtered or ALD film isn't made so, and its structure may differ.", "known_errors": "A random sample of defects was repeated, across some tens of amorphous oxides of In or Sn with various other cations. At the same structures, 55 r²SCAN barriers differed in VASP by 0.04 eV (root mean square; 5% of their mean). Against the RPA at the same structures, 227 barriers differed by 14% of their mean in r²SCAN, 8% in HSE06, 7% in DD-PBE0 and 18% in HISS (root mean squares). On average r²SCAN's were 7% lower, and HISS's 7% higher. The following tests are of the same methods in amorphous In–Ga–Zn oxides, and not in this film. At 34 sites r²SCAN's search was repeated with twice the effort and another seed. Of their 50 lowest barriers, 37 stayed within 0.05 eV. The rest moved by a median of 24%, and three several-fold, mostly as the defect began in another form. At the full cutoff and with opposite finite differences, 12 hops' r²SCAN prefactors moved by 0.08 of a decade (root mean square; 20%), but the harmonic approximation itself wasn't tested. Converged again in cells eight times as large, in r²SCAN at the lower cutoff, 61 barriers moved by 0.10 eV (root mean square; 12% of their mean), and most where the defect rearranges the film widely. Nine more had saddles whose filled level lay over r²SCAN's conduction edge or within 0.3 eV of it, and at least four of those ionised. Even with their electrons kept at the defect, the nine fell by 25% on average (17% in HSE06 at those structures), and two by over 75%. ", "lab_check": "Nothing that this method gives for defects in this film has been checked against measurements. Against six measured amorphous oxides with Sn or Mg, HSE06's gaps were on average 31% too narrow, and HISS's and DD-PBE0's 12 and 15% off (root mean squares). What follows is of the same method in oxides of In, Ga and Zn alone. We found no measured barrier or rate that is known to be this defect's, so these values are unchecked. Models of films' anneals and transistors' drift that were built on like calculations have missed their tests against measurements.", "cell": {"atoms": "Ga28 Sn28 O98", "side_Å": 12.47, "film's_density_g/cm³": 5.95}, "site": "cell 3, site 57 (Ga2Sn), an O that was chosen at random, apart from its cell's others", "charges": [{"charge": "+2", "start": {"vacant_O_site_in_the_perfect_film": {"its_metals_(and_how_many_O_each_has)": "Ga at 1.87 Å (5 O), Ga at 1.89 Å (5 O), Sn at 2.04 Å (5 O)", "Bader_charge_e": -1.31, "electron's_potential_energy_over_the_mean_at_O_eV": 0.7}}, "search": "12 relaxations at neighbouring places, 12 NEBs and 14 saddles", "hops": [{"hop": "the vacancy moves", "saddles_on_the_way": 1, "film's_change": {"furthest_move": "O by 1.53 Å", "move_over_0.5_Å": "2 O and 2 Ga", "bonds_broken": "3 Ga–O and 1 Sn–O", "bonds_made": "2 Ga–O"}, "saddle": {"its_unstable_mode_moves_most": "O", "moving_O's_metals": "Ga at 1.78 Å (4 O), Sn at 1.91 Å (5 O)", "atoms_within_3.5_Å_of_the_moving_O_xyz": "O 0.00 0.00 0.00; Ga 0.72 1.45 0.74; Sn -1.47 -0.55 -1.09; O -1.09 -2.54 -0.18; O 2.04 -2.03 -0.17; O -0.71 2.57 1.12; Ga -1.03 -2.24 1.63; O 1.83 2.31 -0.49; O 2.08 1.13 1.91; O -3.19 -0.28 -0.28; O -0.82 -1.45 -2.80; O -1.64 0.99 -2.67; O 0.60 -2.22 2.36"}, "end": {"metals_about_the_emptied_site": "GaSn2"}, "end_over_the_start_eV": {"r²SCAN": 0.14, "HSE06": 0.16, "DD-PBE0": 0.16, "HISS": 0.17, "HSE06, relaxed": 0.16}, "barrier_eV": {"r²SCAN": 0.37, "HSE06": 0.35, "DD-PBE0": 0.34, "HISS": 0.31, "HSE06, relaxed": 0.35}, "barrier's_range_across_methods": {"eV": 0.07, "percent_of_their_mean": 20}, "repeats": [{"method": "Exact exchange with RPA correlation in our DFT code, on r²SCAN's orbitals, with a screening cutoff of 200 eV and at the same k-point and structures. The program warns of so coarse a mesh, but in one InGaZnO₄ cell a 2×2×2 one moved a level and two barriers by under 0.01 eV (about 1% of a barrier).", "barrier_eV": 0.34}], "notes": ["It has no rates, as the start or the saddle has another imaginary mode, or the saddle none."]}, {"hop": "the vacancy moves", "saddles_on_the_way": 2, "at_the_highest": "a rearrangement on the way", "film's_change": {"furthest_move": "O by 1.65 Å", "move_over_0.5_Å": "3 O and 1 Ga", "bonds_broken": "3 Ga–O and 1 Sn–O", "bonds_made": "2 Ga–O"}, "saddle": {"its_unstable_mode_moves_most": "Ga", "moving_O's_metals": "Ga at 1.78 Å (4 O), Sn at 2.07 Å (6 O)", "atoms_within_3.5_Å_of_the_moving_O_xyz": "O 0.00 0.00 0.00; Ga -0.08 1.30 -1.22; Sn 1.09 0.42 1.71; Ga -1.57 -1.87 -0.30; O -0.20 -2.69 0.54; O -0.43 -0.61 2.65; O 1.83 -1.48 1.71; O -2.52 0.70 1.38; O -1.52 2.40 -0.87; O 1.58 2.05 -1.52; O -0.46 0.74 -2.96; O 2.94 0.92 1.03; O 1.28 -2.17 -2.07; Ga 0.33 -2.36 2.29; O 0.46 2.44 2.22; Ga 1.07 -3.25 -0.64", "imaginary_wavenumber_cm⁻¹": 119}, "end": {"metals_about_the_emptied_site": "Ga2Sn"}, "end_over_the_start_eV": {"r²SCAN": 0.33, "HSE06": 0.45, "DD-PBE0": 0.47, "HISS": 0.5, "HSE06, relaxed": 0.45}, "barrier_eV": {"r²SCAN": 0.51, "HSE06": 0.6, "DD-PBE0": 0.61, "HISS": 0.62, "HSE06, relaxed": 0.6}, "barrier's_range_across_methods": {"eV": 0.1, "percent_of_their_mean": 18}, "zero-point_change_eV": -0.02, "rates": {"100 °C": {"prefactor_THz": 4.6, "log10_of_the_rate_per_second": {"r²SCAN": 5.7, "HSE06": 4.6, "DD-PBE0": 4.5, "HISS": 4.3, "HSE06, relaxed": 4.5}, "range_in_decades": 1.4}, "250 °C": {"prefactor_THz": 4.1, "log10_of_the_rate_per_second": {"r²SCAN": 7.7, "HSE06": 6.9, "DD-PBE0": 6.8, "HISS": 6.7, "HSE06, relaxed": 6.8}, "range_in_decades": 1.0}, "400 °C": {"prefactor_THz": 3.9, "log10_of_the_rate_per_second": {"r²SCAN": 8.8, "HSE06": 8.1, "DD-PBE0": 8.1, "HISS": 8.0, "HSE06, relaxed": 8.1}, "range_in_decades": 0.8}}}, {"hop": "the vacancy moves", "saddles_on_the_way": 1, "film's_change": {"furthest_move": "O by 2.03 Å", "move_over_0.5_Å": "3 O and 1 Ga", "bonds_broken": "2 Ga–O and 1 Sn–O", "bonds_made": "5 Ga–O"}, "saddle": {"its_unstable_mode_moves_most": "O", "moving_O's_metals": "Sn at 1.93 Å (6 O), Ga at 1.95 Å (4 O)", "atoms_within_3.5_Å_of_the_moving_O_xyz": "O 0.00 0.00 0.00; Sn 1.04 -0.06 -1.63; Ga 0.94 -1.38 1.00; O 1.35 -2.13 -0.62; Ga -1.92 -1.54 -0.87; O -0.39 -1.35 2.22; O -1.03 -1.15 -2.45; O 2.59 1.08 -1.13; Ga -1.16 0.22 2.86; O -3.06 -0.49 0.13; O -1.37 -2.89 0.30; O -1.53 2.01 2.11; O 0.54 1.14 3.11; O 1.58 2.89 0.94; O 0.53 1.33 -3.15", "imaginary_wavenumber_cm⁻¹": 94}, "end": {"metals_about_the_emptied_site": "GaSn"}, "end_over_the_start_eV": {"r²SCAN": -0.01, "HSE06": 0.06, "DD-PBE0": 0.07, "HISS": 0.15, "HSE06, relaxed": 0.04}, "barrier_eV": {"r²SCAN": 0.57, "HSE06": 0.63, "DD-PBE0": 0.66, "HISS": 0.76, "HSE06, relaxed": 0.62}, "barrier's_range_across_methods": {"eV": 0.2, "percent_of_their_mean": 30}, "zero-point_change_eV": -0.04, "rates": {"100 °C": {"prefactor_THz": 7.6, "log10_of_the_rate_per_second": {"r²SCAN": 5.2, "HSE06": 4.4, "DD-PBE0": 4.0, "HISS": 2.6, "HSE06, relaxed": 4.5}, "range_in_decades": 2.6}, "250 °C": {"prefactor_THz": 6.5, "log10_of_the_rate_per_second": {"r²SCAN": 7.3, "HSE06": 6.7, "DD-PBE0": 6.5, "HISS": 5.5, "HSE06, relaxed": 6.8}, "range_in_decades": 1.9}, "400 °C": {"prefactor_THz": 6.1, "log10_of_the_rate_per_second": {"r²SCAN": 8.5, "HSE06": 8.1, "DD-PBE0": 7.9, "HISS": 7.1, "HSE06, relaxed": 8.1}, "range_in_decades": 1.5}}}]}, {"charge": "0", "start": {"vacant_O_site_in_the_perfect_film": {"its_metals_(and_how_many_O_each_has)": "Ga at 1.87 Å (5 O), Ga at 1.89 Å (5 O), Sn at 2.04 Å (5 O)", "Bader_charge_e": -1.31, "electron's_potential_energy_over_the_mean_at_O_eV": 0.7}, "trapped_electrons": {"of_the_highest_filled_level": "Ga with 3 O has 14% (and gains 0.52 e), Sn with 4 O has 14% (and gains 0.68 e)", "closest_of_those_metals": "Ga–Sn at 2.67 Å, against 3.03 in the perfect film"}}, "search": "13 relaxations at neighbouring places, 14 NEBs and 18 saddles", "ionising": "It can give electrons to the conduction band. In r²SCAN the lowest such way found has its top 0.35 eV over the start. That is only an upper bound, and has no rate, since the band lies well over its true edge at this k-point.", "hops": "None with a converged saddle and its electrons trapped all the way was found within about 3.5 eV, which doesn't show that there is none.", "notes": ["The search went on past any minimum in which its electrons stayed on the same two metals, or in the same lone pair of a Sn, Sb or Ge, and counted that as its own site."]}], "note_on_the_runs": "A run of rough relaxations has up to four, with the time of all and the steps of the longest.", "run_times": ["rough r²SCAN relaxations of a search, in our DFT code, 7 runs (153 atoms): 73 to 1,316 s each on 4 vCPUs (AMD EPYC, Intel Xeon).", "rough r²SCAN bands, with their saddles and descents, in our DFT code, 26 runs (153 atoms): 383 to 3,854 s each on 4 vCPUs (AMD EPYC, Intel Xeon).", "r²SCAN saddle search and single point, in our DFT code, 4 runs (153 atoms): 162 to 670 s each on 8 vCPUs (AMD EPYC, Intel Xeon).", "single points in HSE06, DD-PBE0, HISS, with the search for lower states, in our DFT code, 4 runs (153 atoms): 658 to 1,040 s each on 16 vCPUs (AMD EPYC, Intel Xeon 6975P-C).", "HSE06 saddle search and single point, in our DFT code, 2 runs (153 atoms): 533 to 1,083 s each on 16 vCPUs (AMD EPYC, AMD EPYC 9755).", "r²SCAN relaxation and single point, in our DFT code, 3 runs (153 atoms): 154 to 213 s each on 8 vCPUs (AMD EPYC).", "HSE06 relaxation and single point, in our DFT code, 3 runs (153 atoms): 354 to 1,093 s each on 16 vCPUs (AMD EPYC, Intel Xeon, Intel Xeon Platinum 8259CL).", "the whole cell's rough r²SCAN force constants, by finite differences, in our DFT code, 4 runs (153 atoms): 2,230 to 2,399 s each on 16 vCPUs (AMD EPYC).", "single points in HSE06, DD-PBE0, HISS, with the search for lower states, in our DFT code, 2 runs (153 atoms): 37 to 53 s each on one H100.", "HSE06 saddle search and single point, in our DFT code (153 atoms): 28 s on one H100.", "single point with r²SCAN, then the RPA, in our DFT code, 2 runs (153 atoms): 71 to 73 s each on one H100."]}